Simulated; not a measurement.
{"series": "Ordered monolayers: R = 1H,1H,2H,2H-perfluorodecyl; bare monoclinic HfO₂(-111); 2.29 molecules per nm²", "what_changes": "the head", "about": "These values are gathered from the members' own records, and the series may have further members that aren't given here. A pair of members is compared in the methods that have both. The methods disagree on it if two put it in opposite orders, each by more than any stated margin, and it's otherwise too close to tell if one is within that margin. Signs are counted likewise. A percentage is null where the mean size is within the margin. Agreement between methods doesn't show that they're right.", "quantities": [{"quantity": "the energy of the equation, per molecule, in eV", "methods_and_checks": ["Plane-wave PAW DFT in VASP 6.6.1, at 0 K with no vibrations. rev-vdW-DF2 relaxed the structures, and r²SCAN+rVV10, optB88-vdW and BEEF-vdW are single points on those. These calculations missed our marks against measured monolayers, as their changes of work function are off by 69 to 87%, mostly too negative, and their energies are unchecked. A second, harder search of 55 random layers found a packing over 0.1 eV lower for 3 of them, by up to 0.3 eV (16%). It moved their changes of work function, which depend strongly on the packing, by about 0.14 eV (12%) on average, and by up to 1.6 eV."], "members": [{"member": "R–COOH → RCOO* + H*", "rev-vdW-DF2": -3.17, "r²SCAN+rVV10": -3.64, "optB88-vdW": -3.73, "BEEF-vdW": -2.85}, {"member": "R–NH₂ → RNH₂*", "rev-vdW-DF2": -2.11, "r²SCAN+rVV10": -2.4, "optB88-vdW": -2.63, "BEEF-vdW": -1.87}, {"member": "R–OH → RO* + H*", "rev-vdW-DF2": -2.26, "r²SCAN+rVV10": -2.65, "optB88-vdW": -2.8, "BEEF-vdW": -2.0}, {"member": "R–PO(OH)₂ → RPO₃H* + H*", "note": "Protons moved as it relaxed. In each cell the molecules have given 2 to the face, where by the equation they give 1. The values are of the relaxed structure.", "rev-vdW-DF2": -4.26, "r²SCAN+rVV10": -4.83, "optB88-vdW": -4.8, "BEEF-vdW": -3.81}, {"member": "R–SH → RS* + H*", "rev-vdW-DF2": -2.17, "r²SCAN+rVV10": -2.58, "optB88-vdW": -2.62, "BEEF-vdW": -1.82}, {"member": "R–SO₃H → RSO₃* + H*", "rev-vdW-DF2": -3.73, "r²SCAN+rVV10": -4.23, "optB88-vdW": -4.27, "BEEF-vdW": -3.43}], "agreement": {"margin": 0.1, "all methods": {"on_each_member's_sign": {"agree": 6, "disagree": 0}, "on_each_pair's_order": {"agree": 13, "disagree": 0, "too_close_to_tell": 2}}, "r²SCAN+rVV10 against rev-vdW-DF2": {"on_each_member's_sign": {"agree": 6, "disagree": 0}, "on_each_pair's_order": {"agree": 13, "disagree": 0, "too_close_to_tell": 2}, "mean_difference": -0.438, "mean_absolute_difference_as_percent_of_the_mean_size": 14.9, "mean_absolute_difference_in_changes_between_members_as_percent_of_their_mean_size": 11.0}, "optB88-vdW against rev-vdW-DF2": {"on_each_member's_sign": {"agree": 6, "disagree": 0}, "on_each_pair's_order": {"agree": 13, "disagree": 0, "too_close_to_tell": 2}, "mean_difference": -0.525, "mean_absolute_difference_as_percent_of_the_mean_size": 17.8, "mean_absolute_difference_in_changes_between_members_as_percent_of_their_mean_size": 3.7}, "BEEF-vdW against rev-vdW-DF2": {"on_each_member's_sign": {"agree": 6, "disagree": 0}, "on_each_pair's_order": {"agree": 13, "disagree": 0, "too_close_to_tell": 2}, "mean_difference": 0.32, "mean_absolute_difference_as_percent_of_the_mean_size": 10.8, "mean_absolute_difference_in_changes_between_members_as_percent_of_their_mean_size": 8.2}}}, {"quantity": "the change of work function, in eV", "methods_and_checks": ["Plane-wave PAW DFT in VASP 6.6.1, at 0 K with no vibrations. rev-vdW-DF2 relaxed the structures, and r²SCAN+rVV10, optB88-vdW and BEEF-vdW are single points on those. These calculations missed our marks against measured monolayers, as their changes of work function are off by 69 to 87%, mostly too negative, and their energies are unchecked. A second, harder search of 55 random layers found a packing over 0.1 eV lower for 3 of them, by up to 0.3 eV (16%). It moved their changes of work function, which depend strongly on the packing, by about 0.14 eV (12%) on average, and by up to 1.6 eV."], "members": [{"member": "R–COOH → RCOO* + H*", "rev-vdW-DF2": -1.52, "r²SCAN+rVV10": -1.52, "optB88-vdW": -1.52, "BEEF-vdW": -1.44}, {"member": "R–NH₂ → RNH₂*", "rev-vdW-DF2": -0.65, "r²SCAN+rVV10": -0.65, "optB88-vdW": -0.66, "BEEF-vdW": -0.63}, {"member": "R–OH → RO* + H*", "rev-vdW-DF2": -1.22, "r²SCAN+rVV10": -1.18, "optB88-vdW": -1.22, "BEEF-vdW": -1.14}, {"member": "R–PO(OH)₂ → RPO₃H* + H*", "note": "Protons moved as it relaxed. In each cell the molecules have given 2 to the face, where by the equation they give 1. The values are of the relaxed structure.", "rev-vdW-DF2": -0.02, "r²SCAN+rVV10": 0.03, "optB88-vdW": -0.01, "BEEF-vdW": 0.09}, {"member": "R–SH → RS* + H*", "rev-vdW-DF2": -0.4, "r²SCAN+rVV10": -0.36, "optB88-vdW": -0.39, "BEEF-vdW": -0.32}, {"member": "R–SO₃H → RSO₃* + H*", "rev-vdW-DF2": -0.36, "r²SCAN+rVV10": -0.33, "optB88-vdW": -0.35, "BEEF-vdW": -0.26}], "agreement": {"margin": 0.3, "all methods": {"on_each_member's_sign": {"agree": 4, "disagree": 0, "too_close_to_tell": 2}, "on_each_pair's_order": {"agree": 11, "disagree": 0, "too_close_to_tell": 4}}, "r²SCAN+rVV10 against rev-vdW-DF2": {"on_each_member's_sign": {"agree": 5, "disagree": 0, "too_close_to_tell": 1}, "on_each_pair's_order": {"agree": 11, "disagree": 0, "too_close_to_tell": 4}, "mean_difference": 0.0267, "mean_absolute_difference_as_percent_of_the_mean_size": 3.8, "mean_absolute_difference_in_changes_between_members_as_percent_of_their_mean_size": 3.7}, "optB88-vdW against rev-vdW-DF2": {"on_each_member's_sign": {"agree": 5, "disagree": 0, "too_close_to_tell": 1}, "on_each_pair's_order": {"agree": 11, "disagree": 0, "too_close_to_tell": 4}, "mean_difference": 0.00333, "mean_absolute_difference_as_percent_of_the_mean_size": 1.0, "mean_absolute_difference_in_changes_between_members_as_percent_of_their_mean_size": 1.4}, "BEEF-vdW against rev-vdW-DF2": {"on_each_member's_sign": {"agree": 4, "disagree": 0, "too_close_to_tell": 2}, "on_each_pair's_order": {"agree": 11, "disagree": 0, "too_close_to_tell": 4}, "mean_difference": 0.0783, "mean_absolute_difference_as_percent_of_the_mean_size": 11.3, "mean_absolute_difference_in_changes_between_members_as_percent_of_their_mean_size": 4.9}}}]}